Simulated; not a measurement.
{"formula": "La6Rh3P", "space_group": "P2_1/m", "property": "Bader charges", "method": {"name": "r²SCAN, with Bader's analysis of the density", "program": "our DFT code", "known_error": "In our tests on over 100 crystals, our DFT code's and VASP's mean charges of an element differed by 0.01 e in the median, and by about 0.3 e at most, in perchlorates, where our DFT code's match a calculation with all the electrons."}, "notes": ["Sites are numbered by element in the order of the structure's list, and are given only where an element's atoms differ by 0.05 e or more.", "A Bader charge is not an oxidation state: in a salt it's usually smaller, and in an alloy it also counts how the atoms share the space.", "Our own script averages the atoms' charges, and gives any maximum of the density on a bond between two like atoms of a non-metal or metalloid to those atoms.", "Electrons between the atoms, as in an electride, count as an atom's unless the density has a maximum there."], "values": {"mean_charges_e": {"La": 1.23, "Rh": -1.86, "P": -1.82}, "charges_of_unlike_sites_e": {"La1": 1.07, "La2": 1.24, "La3": 1.4, "La4": 1.25, "La5": 1.17, "La6": 1.25, "Rh1": -1.83, "Rh2": -1.86, "Rh3": -1.88}, "mean_basin_volumes_Å3": {"La": 26.3, "Rh": 32.6, "P": 33.3}}, "structure": {"cell": {"a": 12.047, "b": 4.195, "c": 12.087, "beta": 109.03}, "sites": [["La", "2e", 0.042, 0.25, 0.3959], ["La", "2e", 0.1033, 0.25, 0.9375], ["La", "2e", 0.3817, 0.25, 0.5422], ["La", "2e", 0.579, 0.25, 0.9031], ["La", "2e", 0.709, 0.25, 0.2411], ["La", "2e", 0.7673, 0.25, 0.7373], ["Rh", "2e", 0.0576, 0.25, 0.1655], ["Rh", "2e", 0.346, 0.25, 0.915], ["Rh", "2e", 0.8067, 0.25, 0.5067], ["P", "2e", 0.4493, 0.25, 0.3113]], "relaxed_in": "r²SCAN", "starting_structure": "a guess, made by putting other elements into a known structure and scaling its cell"}, "ground_state": {"method": "r²SCAN", "program": "our DFT code", "energy_above_hull_meV_per_atom": 62, "magnetic_order": "none"}, "run_times": {"this_property": ["Our DFT code, r²SCAN single point with Bader charges (20 atoms, 144 k-points): 28 s on 16 vCPUs (AMD EPYC)."]}}